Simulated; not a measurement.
{"reaction": "MoH2F4 + H2 → MoH3F3 + HF", "what": "Hydrogenolysis in the gas: one H of H2 takes the place of F on Mo, and that leaves with the other.", "about": "One reaction of two uncharged molecules in the gas. The first is a precursor for atomic layer or chemical vapour deposition, a fragment of one or the product of its earlier exchanges, and the other a co-reactant, etchant, by-product or radical that it may meet. Such reactions run where doses overlap, and are only analogues of those on a surface. The reaction was listed by rule, so the same pair may react faster in another way, and its molecules may never have been made. Each is taken as a monomer, though some, such as BH3 and many of Al's, dimerise. Formulas show which atoms are joined, and no multiple bonds.", "method": {"program": "PySCF 2.15.1, in Gaussian basis sets with density fitting. Elements beyond Kr have scalar-relativistic core potentials, and lighter ones no relativity.", "search": "The learned potential OrbMol-v2 searched each molecule's shapes, conformers and spins. It sought the path from random guesses with the bonds half made, and by drawing the free molecules together, and followed each saddle down on both sides. Isomers of one complex are taken to interconvert freely.", "structures": "The lowest few forms of each molecule and the lowest path's saddles were relaxed in ωB97X-D3(BJ), in def2-TZVP with def2-SVP on C and H. So were that path's intermediates, and the reactants' complex and the deepest one where the potential binds them by over 34 kJ/mol, in one whole spin. That functional also gave the harmonic vibrations (by finite differences), the dipoles, the Mayer bond orders and the Hirshfeld charges, whose free atoms are spherical, spin-restricted Hartree–Fock ones."}, "no_result": "No minimum was found in which MoH3F3 stays as it's written. In ωB97X-D3(BJ) the lowest of its 3 starts relaxed to a form in which a new H–H bond has formed. So no path was sought.", "run_times": ["search over shapes, conformers and spins, with the learned potential OrbMol-v2, 4 runs (2 to 7 atoms): 12 to 19 s each on 4 vCPUs (AMD EPYC, Intel Xeon).", "ωB97X-D3(BJ) relaxations and vibrations, and single points in four functionals, in PySCF, 3 runs (7 atoms): 213 to 799 s each on 8 vCPUs (AMD EPYC).", "search for forms with the ligands in other places, with the learned potential OrbMol-v2 (7 atoms): 39 s on 4 vCPUs (AMD EPYC).", "ωB97X-D3(BJ) relaxations and vibrations, and single points in four functionals, in PySCF, 2 runs (2 atoms): 8 to 10 s each on 4 vCPUs (AMD EPYC)."]}